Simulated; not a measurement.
{"formula": "La2MnIr3", "space_group": "R-3m", "property": "magnetocrystalline anisotropy and orbital moments", "method": {"name": "r²SCAN with spin–orbit coupling, in the projected form, by second variation, summed by tetrahedra", "program": "dft", "known_error": "On 20 ferromagnetic metals in our tests, given their measured structures and orders, it had the measured easy direction for 16 and the anisotropy constant within a factor of two for 10, but another order can reverse its sign. r²SCAN has no unique form for spins that can tilt. On 60 random magnets with small cells, in the DFT code but with smearing, older PAW data and coarser k-meshes, the spin–orbit part in its multicollinear form, which we trust less, differed from the projected form's by a median of 21%, and had the other sign for 6. In the projected form, second variation came within 10% of self-consistent runs for 56 of the 58 of those that had both."}, "notes": ["With so heavy an element, second variation can be a third off a self-consistent result.", "The anisotropy is for 0 K, and includes the dipolar energy. We haven't tested the orbital moments against measurements.", "The remaining notes are on the crystal's structure and ground state.", "r²SCAN can give a metal moments that are too large, or that the real one lacks, and can choose the wrong order."], "caution": "The crystal's structure or ground state is in some doubt; see the notes after the results.", "structure": {"cell": {"a": 5.659, "c": 12.402}, "sites": [["La", "6c", 0, 0, 0.3731], ["Mn", "3a", 0, 0, 0], ["Ir", "9d", 0.5, 0, 0.5]], "relaxed_in": "r²SCAN", "starting_structure": "a guess, made by putting other elements into another crystal's structure, and relaxing or resizing it with learned potentials"}, "values": {"anisotropy_constant_MJ_per_m3": 1.3, "anisotropy_energy_meV_per_magnetic_atom": 0.93, "easy_axis": "[0.85 −0.85 1]", "hard_axis": "[110]", "direction_is_clear_of_the_k_point_error": true, "orbital_moments_μB": {"spins along [0.85 −0.85 1]": {"La": 0.002, "Mn": 0.024, "Ir": -0.005}, "spins along [1 −1 −0.53]": {"La": -0.013, "Mn": 0.053, "Ir": 0.009}}}, "ground_state": {"method": "r²SCAN", "program": "dft", "energy_above_hull_meV_per_atom": 0, "magnetic_order": "antiferromagnetic"}, "notes_on_the_results": {"notes": ["In the calculated order, spins are opposed in 2/3 of the Mn–Mn pairs at 5.27 Å and in 2/3 at 5.66 Å. The real crystal's pattern can be another.", "Spin–orbit coupling is added to the collinear state by second variation. In r²SCAN the spin moments within atomic spheres are Mn ±3.61; Ir ±0.08 and 0.00 μB.", "The easiest direction is [0.85 −0.85 1]. Spins along [1 −1 −0.53] cost 0.93 meV per magnetic atom more, and along [110], the hardest, 3.20. The barrier between the first two is K = 1.30 MJ/m³, to within about 0.14 from the k-points and how they are summed. The order has less symmetry than the crystal, and this is for the domain whose spins are reversed by the shortest step along [211] and kept by that along [1 −1 −1].", "In meV per magnetic atom, the energy along [1 −1 −0.53] less that along [0.85 −0.85 1] is made of +1.16 from spin–orbit coupling in second variation with smearing, −0.20 from removing the smearing and −0.03 from the dipolar fields between the atoms (without a sample's shape). Half the change in each element's spin–orbit energy is La +0.06, Mn −0.33, Ir +1.21. That splits what two elements cause together equally between them, and would add up to the first part if second order were exact.", "Orbital moments are means over a site's atoms, projected on orthogonalised (Löwdin) atomic orbitals, in second variation, and positive where parallel to the atom's spin.", "The dipolar part is summed over the spin density of the run without spin–orbit coupling. It leaves out each atom's field on itself, taking an atom to be all the points that lie nearest to it.", "In its projected form, r²SCAN sees the spin density only along the direction that is being tested, so a tilt of the spins away from that direction has no exchange field.", "The finest k-mesh has 5,400 points. The directions' energies are summed on it by tetrahedra, which have no smearing but converge more slowly with the k-mesh. The density, the spin and orbital moments and the elements' shares have a Gaussian smearing of 0.1 eV. The PAW data and the cutoff, of 627 eV, are the defaults of the DFT code.", "The remaining notes are on the crystal's structure and ground state.", "In its magnetic order, a distortion strains the crystal by up to 0.3%, which is averaged out in the structure that is given."]}, "run_times": {"this_property": ["r²SCAN single point (12 atoms, 200 k-points, spin-polarised): 85 s on 8 vCPUs (Intel Xeon).", "NumPy and SciPy, dipolar sum over the spin density: 10 s on 8 vCPUs (Intel Xeon).", "r²SCAN single point with force-theorem magnetic anisotropy, continued from the converged state, 2 runs (12 atoms, 200 k-points, spin-polarised): 17 min (1,600-point k-mesh for the non-self-consistent bands) and 38 min (5,400-point k-mesh for the non-self-consistent bands) on 8 vCPUs (Intel Xeon).", "Together these used 7.5 vCPU-hours."]}}